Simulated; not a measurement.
{"material": "P4/mmm FePt(001) on Pm-3m KMgF₃(100)", "family": "metals on semiconductors and insulators", "design": {"substrate": "KMgF3", "film": "FePt", "fit": 1}, "method": "One abrupt interface between two stoichiometric slabs in vacuum, at 0 K, with the film strained to the substrate. Indices are on the axes of each space group's standard setting. Each crystal was relaxed beforehand in r²SCAN+rVV10 in VASP. The learned potential PET-MAD ranked its faces and endings, and with D3 chose the arrangement, and but for magnetic metals and some other magnets set the film's thinning and inner displacements and each slab's far face, which DFT holds as they are. r²SCAN+rVV10 in our DFT code (PAW, 480 eV, dipole correction) relaxed up to 6 Å on each side of the interface, and the same atoms of each slab alone, for up to three pairs of endings. The values are those of the pair with the highest work of separation less the cost of its two cuts, which is the potential's less what the bare slabs gain in DFT. Band edges are those of the unstrained bulk crystals in HSE06, plus any spin–orbit shift from r²SCAN in VASP, lined up by the atoms' potentials in each slab's middle, and followed to the interface along any field there.", "check_against_measurements": {"summary": "The barriers were compared with published measurements on 249 pairs, whatever face was measured and with a pair's two barriers related by its measured gap, and were 0.45 eV off for electrons and 0.53 for holes (root mean square), with the largest misses on wide gaps. Their differences between two substrates under one metal beat predicting none, though for electrons only narrowly without the gaps of over 5 eV, but those between two metals on one substrate didn't: they were 0.44 eV off against 0.38, though 70% of those measured at 0.2 eV or more had the right sign. The works were compared with those of 62 pairs, mostly from liquid drops on ceramics or glass and then raised by 28% (the median by which the solid metals' calculated surface energies exceed their liquids' measured surface tensions), and were 0.76 J/m² too high on average, most of all on nitrides, SiC and diamond, and their differences were worse than predicting none (1.04 against 0.54 J/m²). The dipole is unchecked. Where two metals' barriers were calculated to differ by 0.65 eV or more, the measured difference was typically a third of that, so a ranking of metals is the calculation's, and may not hold in real contacts. The 25 electron barriers that were calculated at 0.6 eV or less, with 1.5 eV or more for holes, were 0.5 eV too low on average. About a fifth of the library was added after this comparison: most of its magnets, ordered alloys and semimetals, every crystal of over 24 atoms, and those with Pr, Nd or a noble gas. Eleven electron barriers with those metals, seven of them Cr's, were then 0.77 eV off, or 0.43 without Cr on BN, which was 2.2 eV too low. Three more were stopped unfinished.", "properties": {"electron barrier": {"bar": "missed, with an error in a change of substrate of 0.63 eV, against a bar of 0.40 and 1.31 for predicting no change", "least_change_taken_as_resolved": "0.65 eV"}, "hole barrier": {"bar": "missed, with an error in a change of substrate of 0.80 eV, against a bar of 0.40 and 1.71 for predicting no change", "least_change_taken_as_resolved": "0.8 eV"}}, "failed": {"a barrier's change between two metals on one substrate": "an error of 0.44 eV, against a bar of 0.40 and 0.38 for predicting no change", "work of separation": "an error in a change of 1.04 J/m², against a bar of 0.45 and 0.54 for predicting no change"}}, "known_limit": "Against measurements of liquid metals on crystals with a gap, this method's works of separation did worse than predicting no change. They are those of ideal, clean faces, and can be many times the measured ones, above all on diamond, SiC and nitrides.", "warnings": ["Nothing tests how far the two crystals would react in time, or whether this interface could be grown. Other faces, endings or oxygen contents can give very different values."], "substrate": {"formula": "KMgF3", "space_group": "Pm-3m", "lattice_lengths_A": [3.95, 3.95, 3.95], "face": "(100)", "cells_in_the_ending": 1, "outer_planes_before_relaxing": "MgF₂, KF at 2.0 Å", "on_the_relaxed_bare_face": "each element's outermost atom lies at a depth of 0.0 Å for F, 0.1 Å for Mg and 2.0 Å for K", "hse06_gap_eV": 9.8, "r2scan_rvv10_gap_without_spin_orbit_coupling_eV": 8.41, "spin_orbit_coupling_included": false, "bare_ionisation_energy_eV": 9.41, "bare_electron_affinity_eV": -0.39}, "film": {"formula": "FePt", "space_group": "P4/mmm", "lattice_lengths_A": [2.727, 2.727, 3.709], "face": "(001)", "cells_in_the_ending": 1, "outer_planes_before_relaxing": "Fe, Pt at 1.9 Å", "on_the_relaxed_bare_face": "each element's outermost atom lies at a depth of 0.0 Å for Fe and 1.8 Å for Pt", "note": "The lattice lengths are the unstrained crystal's, and the bare levels the strained film's.", "bare_work_function_eV": 4.43}, "fit": "2 cells of FePt(001) on 1 of KMgF₃(100), with [1-10] along [010], in 15.6 Å² and 41 atoms; the film is strained by +2.4% and +2.4% in the plane and −2.7% along its normal", "values": {"electron_barrier_eV": 2.92, "hole_barrier_eV": 6.88, "work_of_separation_J_per_m2": 1.05, "shortest_distance_across_A": 2.35, "interface_dipole_eV": 1.91}, "standard_errors": {}, "definitions": {"electron_barrier_eV": "The substrate's conduction edge less the Fermi level.", "hole_barrier_eV": "The Fermi level less the substrate's valence edge.", "work_of_separation_J_per_m2": "The energy to part the interface into two relaxed slabs, with the film still strained.", "shortest_distance_across_A": "The shortest distance between an atom of the substrate and one of the film.", "interface_dipole_eV": "How far joining raises the film's levels against the substrate's, from where a common vacuum level puts them."}, "search": ["the learned potential PET-MAD, with D3's dispersion, relaxed 32 placings of 4 pairs of endings, and has a work of separation of 1.80 J/m² for this one", "KMgF₃ ends, before relaxing and in one cell of its face, in MgF₂, KF at 2.0 Å", "FePt ends, before relaxing and in one cell of its face, in Fe, Pt at 1.9 Å", "the potential has no spin, and was given Cr in place of Fe", "in the search, ferromagnetic FePt kept its bulk's structure throughout"], "other_endings": ["in the same DFT with FePt ending in Pt, Fe at 1.9 Å, which ranks 0.24 J/m² behind: electron barrier 4.63 eV, hole barrier 5.17 eV, dipole +0.92 eV and work of separation 0.66 J/m², with a bare work function of 5.15 eV for FePt and Pt–F nearest across (its joined cell's furthest atom, of Pt, moved 0.12 Å)", "in the same DFT with KMgF₃ ending in KF, MgF₂ at 2.0 Å and FePt ending in Pt, Fe at 1.9 Å, which ranks 0.51 J/m² behind: electron barrier 5.97 eV, hole barrier 3.83 eV, dipole +0.87 eV and work of separation 0.39 J/m², with a bare ionisation energy of 8.11 eV for KMgF₃, a bare work function of 5.15 eV for FePt and Pt–F nearest across (its joined cell's furthest atom, of Pt, moved 0.13 Å)"], "bonding": "shortest distance across 2.35 Å (Fe–F, the film's atom first); contacts within 1.17 times their covalent radii and 0.7 Å of both atoms' shortest: Fe–Mg 6.4 per nm² at 3.01 Å", "structure": {"cell_A": [[3.95, 0.0, 0.0], [0.0, 3.95, 0.0], [0.0, 0.0, 46.08]], "symbols": "K F Mg F F K F Mg F F K F Mg F F K F Mg F F K F Mg F F Pt Fe Pt Fe Pt Fe Pt Fe Pt Fe Pt Fe Pt Fe Pt Fe", "substrate_atoms": 25, "positions_from_the_learned_potential_A": [[3.95, 3.95, 6.83], [1.97, 1.98, 6.76], [1.97, 1.97, 8.74], [3.95, 1.97, 8.75], [1.97, 3.95, 8.75], [3.95, 3.95, 10.74], [1.97, 1.97, 10.73], [1.98, 1.98, 12.71], [0.0, 1.98, 12.71], [1.98, 0.0, 12.71], [0.0, 0.0, 14.69], [1.98, 1.98, 14.69], [1.98, 1.98, 16.66], [0.0, 1.98, 16.66], [1.98, 0.0, 16.66], [0.0, 0.0, 18.64], [1.98, 1.98, 18.64], [1.98, 1.98, 20.59], [0.0, 1.97, 20.66], [1.98, 3.95, 20.66], [0.01, 3.95, 22.56], [1.98, 1.98, 22.63], [1.98, 1.98, 24.57], [0.0, 1.97, 24.57], [1.98, 0.0, 24.57], [1.98, 1.98, 39.32], [1.98, 0.01, 37.52], [1.98, 1.98, 35.71], [1.98, 0.01, 33.91], [1.98, 1.98, 32.1], [1.98, 0.01, 30.3], [1.98, 1.98, 28.49], [1.98, 0.01, 26.69], [0.0, 0.01, 39.32], [0.0, 1.98, 37.52], [0.0, 0.01, 35.71], [0.0, 1.98, 33.91], [0.0, 0.01, 32.1], [0.0, 1.98, 30.3], [0.0, 0.01, 28.49], [0.0, 1.98, 26.69]], "relaxed_positions_A": [[3.95, 3.95, 6.83], [1.97, 1.98, 6.76], [1.97, 1.97, 8.74], [3.95, 1.97, 8.75], [1.97, 3.95, 8.75], [3.95, 3.95, 10.74], [1.97, 1.97, 10.73], [1.98, 1.98, 12.71], [0.0, 1.98, 12.71], [1.98, 0.0, 12.71], [0.0, 0.0, 14.69], [1.98, 1.98, 14.69], [1.98, 1.98, 16.66], [0.0, 1.98, 16.66], [1.98, 0.0, 16.66], [0.0, 0.0, 18.64], [1.98, 1.98, 18.64], [1.97, 1.97, 20.62], [-0.0, 1.97, 20.63], [1.97, 3.95, 20.63], [-0.0, 3.95, 22.63], [1.97, 1.97, 22.61], [1.97, 1.97, 24.59], [-0.0, 1.98, 24.6], [1.98, -0.0, 24.57], [1.98, 1.95, 39.59], [1.98, -0.02, 37.78], [1.98, 1.95, 35.98], [1.98, -0.02, 34.17], [1.98, 1.95, 32.37], [1.98, -0.01, 30.54], [1.98, 1.97, 28.72], [1.97, 0.11, 26.95], [0.01, -0.02, 39.59], [0.01, 1.95, 37.78], [0.01, -0.02, 35.98], [0.01, 1.95, 34.17], [0.01, -0.02, 32.37], [0.01, 1.95, 30.54], [0.0, -0.04, 28.68], [0.02, 1.86, 26.95]], "largest_force_eV_per_A": 0.053}, "run_times": ["structure search with the learned potential PET-MAD and D3 (41 atoms): 94 s on 16 vCPUs (Intel Xeon).", "r²SCAN+rVV10 potentials and edges of a bulk crystal in our DFT code (5 atoms): 4 s on 16 vCPUs (AMD EPYC).", "HSE06 band edges of a bulk crystal in our DFT code (5 atoms): 8 s on 16 vCPUs (Intel Xeon).", "r²SCAN+rVV10 relaxation of a slab in our DFT code (41 atoms): 1,202 s on 16 vCPUs (AMD EPYC).", "r²SCAN+rVV10 single point of a slab in our DFT code, 7 runs (16 to 41 atoms): 21 to 300 s each on 16 vCPUs (AMD EPYC, Intel Xeon).", "r²SCAN+rVV10 relaxation of a slab in our DFT code, 6 runs (16 to 41 atoms): 22 to 294 s each on 16 vCPUs (AMD EPYC, Intel Xeon)."]}